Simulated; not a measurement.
{"series": "Reactions of TaH3I2 in the gas: exchange at Ta–I", "what_changes": "the other molecule", "about": "These values are gathered from the members' own records, and the series may have further members that aren't given here. A pair of members is compared in the methods that have both. The methods disagree on it if two put it in opposite orders, each by more than any stated margin, and it's otherwise too close to tell if one is within that margin. Signs are counted likewise. A percentage is null where the mean size is within the margin. Agreement between methods doesn't show that they're right.", "quantities": [{"quantity": "the reaction's enthalpy at 298 K, in kJ/mol", "methods_and_checks": ["Single points in def2-TZVPD in PySCF, on ωB97X-D3(BJ) structures (or in a few cases ωB97X-V's) that the learned potential OrbMol-v2 proposed, with harmonic thermal terms. Each is one reaction of free molecules in the gas, which was listed by rule, and the pair may react faster in another way. Against measurements on small molecules, ωB97M-V missed three of our five marks. Its reaction enthalpies are off by 7 kJ/mol on average (8%) in 27 cases with no transition metal, which passed, and by 20 (24%) in 14 with one, which missed. Its 16 rates of abstraction are off threefold on average, which passed. Its 12 other rates are off twentyfold, and their changes between like cases by 106%, which missed. The worst are its only two of transition metals: Ti(NMe2)4 with NH3 is ten million times too slow, for no known reason, and Fe(CO)4 with H2, which changes spin, 20,000 times too fast. Its 20 activation energies are off by 7 kJ/mol (42%), which missed. In that order CCSD(T), which lacks that Ti case, is off by 6%, 16%, elevenfold, eightfold and 21%. Four more cases have no calculated rate. Nearly all the rates are of silanes and germanes, and none is of Mo, W, Ru, Rh or Ir, nor of an exchange between centres, a silylation, an addition to an oxo or a transfer of O."], "members": [{"member": "TaH3I2 + AlH3 → TaH4I + AlH2I", "note": "Its own record has doubts.", "ωB97M-V": 33.1, "PW6B95-D3(BJ)": 43.4, "PBE0-D3(BJ)": 41.8, "r²SCAN-D4": 42.9}, {"member": "TaH3I2 + BH3 → TaH4I + BH2I", "note": "Its own record has doubts.", "ωB97M-V": 111.2, "PW6B95-D3(BJ)": 119.2, "PBE0-D3(BJ)": 116.7, "r²SCAN-D4": 118.5}, {"member": "TaH3I2 + H2 → TaH4I + HI", "ωB97M-V": 169.1, "PW6B95-D3(BJ)": 184.4, "PBE0-D3(BJ)": 182.2, "r²SCAN-D4": 188.2}, {"member": "TaH3I2 + SiH4 → TaH4I + SiH3I", "ωB97M-V": 108.2, "PW6B95-D3(BJ)": 119.5, "PBE0-D3(BJ)": 116.9, "r²SCAN-D4": 121.3}], "agreement": {"margin": 4.0, "all methods": {"on_each_member's_sign": {"agree": 4, "disagree": 0}, "on_each_pair's_order": {"agree": 5, "disagree": 0, "too_close_to_tell": 1}}, "PW6B95-D3(BJ) against ωB97M-V": {"on_each_member's_sign": {"agree": 4, "disagree": 0}, "on_each_pair's_order": {"agree": 5, "disagree": 0, "too_close_to_tell": 1}, "mean_difference": 11.2, "mean_absolute_difference_as_percent_of_the_mean_size": 10.6, "mean_absolute_difference_in_changes_between_members_as_percent_of_their_mean_size": 5.6}, "PBE0-D3(BJ) against ωB97M-V": {"on_each_member's_sign": {"agree": 4, "disagree": 0}, "on_each_pair's_order": {"agree": 5, "disagree": 0, "too_close_to_tell": 1}, "mean_difference": 9.0, "mean_absolute_difference_as_percent_of_the_mean_size": 8.5, "mean_absolute_difference_in_changes_between_members_as_percent_of_their_mean_size": 5.5}, "r²SCAN-D4 against ωB97M-V": {"on_each_member's_sign": {"agree": 4, "disagree": 0}, "on_each_pair's_order": {"agree": 5, "disagree": 0, "too_close_to_tell": 1}, "mean_difference": 12.3, "mean_absolute_difference_as_percent_of_the_mean_size": 11.7, "mean_absolute_difference_in_changes_between_members_as_percent_of_their_mean_size": 9.4}}}]}